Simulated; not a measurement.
{"formula": "Ti5Sb3Se", "space_group": "P6_3/mcm", "property": "magnetic ground state among collinear orders", "method": {"name": "r²SCAN", "program": "dft", "known_error": "On metals with no moment on V to Ni or in an f shell in our tests, it told rightly whether a magnet has a net moment or is an antiferromagnet in 4 of 7, gave moments to 7 of 18 that have no magnetic order, and made weak magnets' moments several times too large. Its competing phases and elements may have used any of our builds. Put on one zero, their energies agreed within 0.13 meV per atom in nine of ten, but about one magnetic run in fifty ended in another state."}, "notes": ["The moments are spins alone, and a site's is that within a sphere whose radius is about 0.4 of its atom's shortest bond.", "A label such as Ti2 counts that element's sites, in the structure's order.", "The values leave out spin–orbit coupling."], "caution": "Some of these results are doubtful; see the notes after them.", "values": {"magnetic_order": "ferromagnetic", "kind_of_order_is_decided_in_this_method": false, "net_moment_μB_per_formula_unit": 0.35, "magnetisation_T": 0.025, "site_moments_μB": {"Ti2": 0.09}, "spin_polarisation_at_fermi_level_percent": -10, "list_of_orders": [{"order": "parallel spins", "energy_meV_per_magnetic_atom": 0}, {"order": "spins opposed in 2/3 of the Ti2–Ti2 pairs at 4.86 Å", "energy_meV_per_magnetic_atom": 0.2}, {"order": "no moments", "energy_meV_per_magnetic_atom": 4.2}]}, "structure": {"cell": {"a": 8.089, "c": 5.842}, "sites": [["Ti", "4d", "1/3", "2/3", 0], ["Ti", "6g", 0.2599, 0, 0.25], ["Sb", "6g", 0.6021, 0, 0.25], ["Se", "2b", 0, 0, 0]], "relaxed_in": "r²SCAN", "starting_structure": "a guess, made by putting other elements into another crystal's structure, and relaxing or resizing it with learned potentials"}, "ground_state": {"method": "r²SCAN", "program": "dft", "energy_above_hull_meV_per_atom": 64}, "notes_on_the_results": {"notes": ["By their coarse meshes of k-points, the list's energies can be several meV off.", "The polarisation is averaged over about 0.1 eV, and is negative since it favours the minority spin.", "The magnetic order is undecided, since the lowest states are too close to rank with confidence. One of them has opposed spins and no net moment, and the values are for another. The pairs that Se bridges at over 140° are Ti–Se–Ti at 5.12 Å (180°). DFT often gives a metal weak moments that the real one lacks, so this one's may not be real.", "This is the lowest state found from 11 collinear starts. The list's distances and energies, per magnetic atom, are from rougher runs with fewer k-points, on the structure relaxed from parallel spins. With the full k-points, and relaxed only where that promised a gain, the best other state lies within 0.1 meV per magnetic atom of it. The atoms that count as magnetic here are 3/5 of the Ti.", "Its states at the Fermi level have no value with spin–orbit coupling, since the ground state and the further runs with it and without it don't all have the same net moment, which may or may not be the coupling's doing."]}}